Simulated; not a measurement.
{"formula": "Sr2RhZrO6", "space_group": "P-1", "property": "orbital make-up of the electronic states", "method": {"name": "r²SCAN, with Löwdin's projections of the states", "program": "our DFT code", "known_error": "In our tests on 61 crystals, our DFT code and VASP agreed within 0.05 eV on a centre and 1 point on a share nine times in ten, but another choice of orbitals often changes a share by 10 to 60% of itself, and typically moves a centre by 0.1 eV, or by 0.3 for an early metal's d and 0.7 for a metal's p."}, "notes": ["Our DFT code projects the states on free atoms' orbitals, made orthogonal by Löwdin's method, and our own script averages over energy, so counts and shares are approximate.", "A shell's centre is the mean energy of the middle 80% of its filled states, over all its element's atoms, and its marks are the means around their 10% and 90% points. Its count includes its share of the bonds, so a formally empty shell has one too.", "What a shell has below the lowest energy that is counted, as in the 2s bands of N, O and F, is left out, so its count can be short.", "Energies are from the Fermi level, and states are counted down to −12 eV. A shell may have gaps between its marks, so its centre is a mean and needn't be a level. Weight in a distant band can pull a mark far out, and the centre too.", "Densities of states are of both spins, and are converged to about 5%, except beside narrow peaks and in dips. Those at the Fermi level are averaged over about 0.1 eV, so beside a steep edge they take in its tail.", "The rest of the states lies in shells that aren't named, such as most elements' outer s, or in no orbital, as between the atoms. Most metals' empty p shells aren't projected on, so their neighbours' counts and shares take in part of that weight.", "The empty d shell of Sr is projected on for the shares, and not for the counts.", "The d shell of Sr is wide enough to take in part of the neighbours' states, so its weight at the Fermi level can be too high.", "The remaining notes are on the crystal's structure and ground state.", "The crystal's structure is within 0.1 Å of space group C2/m.", "Without a U, r²SCAN can turn an insulating oxide or halide with moments into a metal.", "r²SCAN can give a metal moments that are too large, or that the real one lacks, and can choose the wrong order."], "caution": "The crystal's structure or ground state is in some doubt; see the notes after the results.", "values": {"filled_shells": {"Rh 4d": {"electrons_per_atom": 6.9, "centre_eV": -3.47, "lower_mark_eV": -6.1, "upper_mark_eV": -0.3}, "Zr 4d": {"electrons_per_atom": 1.9, "centre_eV": -4.17, "lower_mark_eV": -6.1, "upper_mark_eV": -1.9}, "O 2p": {"electrons_per_atom": 5.0, "centre_eV": -3.3, "lower_mark_eV": -5.6, "upper_mark_eV": -1.4}}, "states_at_the_fermi_level_per_eV_per_atom": 0.38, "mean_states_per_eV_per_atom_in_ranges_from_the_fermi_level": {"−1.5 to 0 eV": 0.36, "−0.3 to 0 eV": 0.4, "0 to 0.3 eV": 0.32, "0 to 1.5 eV": 0.067}, "shares_at_the_fermi_level_percent": {"Rh 4d": 55, "O 2p": 40, "Sr 4d": 3, "Zr 4d": 1, "the rest": 2}, "states_at_the_fermi_level_per_eV_per_atom_of_its_element": {"Sr 4d": 0.048, "Rh 4d": 2.07, "Zr 4d": 0.029, "O 2p": 0.25}}, "structure": {"cell": {"a": 5.666, "b": 5.664, "c": 5.673, "alpha": 60.14, "beta": 60.51, "gamma": 59.95}, "sites": [["Sr", "2i", 0.2526, 0.2508, 0.2449], ["Rh", "1a", 0, 0, 0], ["Zr", "1h", 0.5, 0.5, 0.5], ["O", "2i", 0.1886, 0.7594, 0.3001], ["O", "2i", 0.2754, 0.7236, 0.7868], ["O", "2i", 0.2726, 0.2174, 0.7826]], "relaxed_in": "r²SCAN", "starting_structure": "a guess, made by putting other elements into another crystal's structure, and relaxing or resizing it with learned potentials"}, "ground_state": {"method": "r²SCAN", "program": "our DFT code", "energy_above_hull_meV_per_atom": 0, "magnetic_order": "ferromagnetic"}, "notes_on_the_results": {"notes": ["Within 1.5 eV of the Fermi level the density of states, per eV and atom and averaged over about 0.1 eV, is highest (0.54) at −0.40 eV. It stays above half of that from −0.93 to +0.23 eV. Within 1.5 eV of the Fermi level it is lowest (0.000) at +1.15 eV.", "The remaining notes are on the crystal's structure and ground state.", "The ground state leaves out spin–orbit coupling, which is strong on Rh, and can change or remove the moments, and with them the order and any gap."]}, "run_times": {"this_property": ["Our DFT code, r²SCAN single point with density of states, 2 runs (10 atoms, 576 k-points, 3,136-point k-mesh for the density of states, spin-polarised): 2.5 to 2.8 min each on 16 vCPUs (AMD EPYC).", "Of these, the runs added for the analysis of the shells (methods run: r²SCAN) used 44 vCPU-minutes.", "Of these, the runs added for the analysis of the Fermi level (methods run: r²SCAN) used 39 vCPU-minutes.", "A calculation may also rest on runs that weren't added for it."]}}